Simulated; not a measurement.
{"material": "P6/mmm AlB₂(0001) on Fm-3m Mg₂Sn(111)", "family": "metals on semiconductors and insulators", "design": {"substrate": "Mg2Sn", "film": "AlB2", "fit": 1}, "method": "One abrupt interface between two stoichiometric slabs in vacuum, at 0 K, with the film strained to the substrate. Indices are on the axes of each space group's standard setting. Each crystal was relaxed beforehand in r²SCAN+rVV10 in VASP. The learned potential PET-MAD ranked its faces and endings, and with D3 chose the arrangement, and but for magnetic metals and some other magnets set the film's thinning and inner displacements and each slab's far face, which DFT holds as they are. r²SCAN+rVV10 in our DFT code (PAW, 480 eV, dipole correction) relaxed up to 6 Å on each side of the interface, and the same atoms of each slab alone, for up to three pairs of endings. The values are those of the pair with the highest work of separation less the cost of its two cuts, which is the potential's less what the bare slabs gain in DFT. Band edges are those of the unstrained bulk crystals in HSE06, plus any spin–orbit shift from r²SCAN in VASP, lined up by the atoms' potentials in each slab's middle, and followed to the interface along any field there.", "check_against_measurements": {"summary": "The barriers were compared with published measurements on 249 pairs, whatever face was measured and with a pair's two barriers related by its measured gap, and were 0.45 eV off for electrons and 0.53 for holes (root mean square), with the largest misses on wide gaps. Their differences between two substrates under one metal beat predicting none, though for electrons only narrowly without the gaps of over 5 eV, but those between two metals on one substrate didn't: they were 0.44 eV off against 0.38, though 70% of those measured at 0.2 eV or more had the right sign. The works were compared with those of 62 pairs, mostly from liquid drops on ceramics or glass and then raised by 28% (the median by which the solid metals' calculated surface energies exceed their liquids' measured surface tensions), and were 0.76 J/m² too high on average, most of all on nitrides, SiC and diamond, and their differences were worse than predicting none (1.04 against 0.54 J/m²). The dipole is unchecked. Where two metals' barriers were calculated to differ by 0.65 eV or more, the measured difference was typically a third of that, so a ranking of metals is the calculation's, and may not hold in real contacts. The 25 electron barriers that were calculated at 0.6 eV or less, with 1.5 eV or more for holes, were 0.5 eV too low on average. About a fifth of the library was added after this comparison: most of its magnets, ordered alloys and semimetals, every crystal of over 24 atoms, and those with Pr, Nd or a noble gas. Eleven electron barriers with those metals, seven of them Cr's, were then 0.77 eV off, or 0.43 without Cr on BN, which was 2.2 eV too low. Three more were stopped unfinished.", "properties": {"electron barrier": {"bar": "missed, with an error in a change of substrate of 0.63 eV, against a bar of 0.40 and 1.31 for predicting no change", "least_change_taken_as_resolved": "0.65 eV"}, "hole barrier": {"bar": "missed, with an error in a change of substrate of 0.80 eV, against a bar of 0.40 and 1.71 for predicting no change", "least_change_taken_as_resolved": "0.8 eV"}}, "failed": {"a barrier's change between two metals on one substrate": "an error of 0.44 eV, against a bar of 0.40 and 0.38 for predicting no change", "work of separation": "an error in a change of 1.04 J/m², against a bar of 0.45 and 0.54 for predicting no change"}}, "known_limit": "Against measurements of liquid metals on crystals with a gap, this method's works of separation did worse than predicting no change. They are those of ideal, clean faces, and can be many times the measured ones, above all on diamond, SiC and nitrides. Our DFT code often warns that a k-mesh, which is shifted off Γ, lacks the crystal's symmetry. For 107 bulk crystals with that warning, the HSE06 gaps were within 0.1 eV of VASP's. Its effect on the slabs is untested.", "warnings": ["Nothing tests how far the two crystals would react in time, or whether this interface could be grown. Other faces, endings or oxygen contents can give very different values."], "caution": "Some of these results are doubtful; see the notes after them.", "substrate": {"formula": "Mg2Sn", "space_group": "Fm-3m", "lattice_lengths_A": [6.737, 6.737, 6.737], "face": "(111)", "cells_in_the_ending": 1, "outer_planes_before_relaxing": "Mg, Sn at 1.0 Å, Mg at 1.9 Å", "on_the_relaxed_bare_face": "each element's outermost atom lies at a depth of 0.0 Å for Mg and 0.6 Å for Sn", "hse06_gap_eV": 0.04, "r2scan_rvv10_gap_without_spin_orbit_coupling_eV": 0.2, "spin_orbit_coupling_included": true, "bare_ionisation_energy_eV": 3.21, "bare_electron_affinity_eV": 3.17}, "film": {"formula": "AlB2", "space_group": "P6/mmm", "lattice_lengths_A": [2.988, 2.988, 3.265], "face": "(0001)", "cells_in_the_ending": 1, "outer_planes_before_relaxing": "B₂, Al at 1.6 Å", "on_the_relaxed_bare_face": "each element's outermost atom lies at a depth of 0.0 Å for B and 1.3 Å for Al", "note": "The lattice lengths are the unstrained crystal's, and the bare levels the strained film's.", "bare_work_function_eV": 5.56}, "fit": "7 cells of AlB₂(0001) on 3 of Mg₂Sn(111), with [1-540] along [1-21], in 59.0 Å² and 138 atoms; the film is strained by +4.4% and +4.4% in the plane and −0.1% along its normal", "values": {"electron_barrier_eV": 0.17, "hole_barrier_eV": -0.13, "work_of_separation_J_per_m2": 1.05, "shortest_distance_across_A": 2.36, "interface_dipole_eV": 2.21}, "standard_errors": {"electron_barrier_eV": 0.2, "hole_barrier_eV": 0.2, "interface_dipole_eV": 0.2}, "definitions": {"electron_barrier_eV": "The substrate's conduction edge less the Fermi level.", "hole_barrier_eV": "The Fermi level less the substrate's valence edge.", "work_of_separation_J_per_m2": "The energy to part the interface into two relaxed slabs, with the film still strained.", "shortest_distance_across_A": "The shortest distance between an atom of the substrate and one of the film.", "interface_dipole_eV": "How far joining raises the film's levels against the substrate's, from where a common vacuum level puts them.", "standard_errors": "Rough allowances for tied endings, a field in a slab, charge in r²SCAN's bands or a semimetal's gap on the k-mesh. They aren't statistical, and leave out the method's own error."}, "search": ["the learned potential PET-MAD, with D3's dispersion, relaxed 32 placings of 2 pairs of endings, and has a work of separation of 1.62 J/m² for this one", "Mg₂Sn ends, before relaxing and in one cell of its face, in Mg, Sn at 1.0 Å, Mg at 1.9 Å", "AlB₂ ends, before relaxing and in one cell of its face, in B₂, Al at 1.6 Å"], "other_endings": ["in the same DFT with AlB₂ ending in Al, B₂ at 1.6 Å, which ranks 0.44 J/m² behind: electron barrier 0.18 eV, hole barrier −0.14 eV, dipole +1.37 eV and work of separation 1.19 J/m², with a bare work function of 4.72 eV for AlB₂ and Al–Sn nearest across (its joined cell's furthest atom, of Al, moved 2.48 Å; less sure, for charge in r²SCAN's own bands, a negative barrier, a rearranged joined cell and the start of a reaction or of mixing)"], "bonding": "shortest distance across 2.36 Å (B–Mg, the film's atom first); contacts within 1.17 times their covalent radii and 0.7 Å of both atoms' shortest: B–Mg 11.9 per nm² at 2.36–2.60 Å, B–Sn 1.7 per nm² at 2.54 Å", "structure": {"cell_A": [[0.0, 8.252, 0.0], [-7.146, -4.126, 0.0], [0.0, 0.0, 48.0]], "symbols": "Mg Sn Mg Mg Sn Mg Mg Sn Mg Mg Sn Mg Mg Sn Mg Mg Sn Mg Mg Sn Mg Mg Sn Mg Mg Sn Mg Mg Sn Mg Mg Sn Mg Mg Sn Mg Mg Sn Mg Mg Sn Mg Mg Sn Mg Mg Sn Mg Mg Sn Mg Mg Sn Mg Al B B Al B B Al B B Al B B Al B B Al B B Al B B Al B B Al B B Al B B Al B B Al B B Al B B Al B B Al B B Al B B Al B B Al B B Al B B Al B B Al B B Al B B Al B B Al B B Al B B Al B B Al B B Al B B", "substrate_atoms": 54, "positions_from_the_learned_potential_A": [[-4.76, -0.0, 6.62], [-2.38, 1.37, 7.27], [-4.76, 2.75, 8.36], [-2.38, 1.37, 10.24], [-4.76, 2.75, 11.25], [-4.76, 0.0, 12.22], [-4.76, 2.75, 14.17], [-4.76, 0.0, 15.14], [-2.38, 1.38, 16.11], [-4.76, 0.0, 18.06], [-2.38, 1.38, 19.03], [-4.76, 2.75, 20.0], [-2.38, 1.38, 21.95], [-4.76, 2.75, 22.92], [-4.77, -0.0, 23.91], [-4.81, 2.79, 25.9], [-4.74, 0.03, 26.74], [-2.73, 1.72, 28.25], [-7.14, 4.13, 6.62], [-4.76, 5.5, 7.27], [-7.14, -1.38, 8.36], [-4.76, 5.5, 10.24], [-7.15, -1.38, 11.25], [0.0, 0.0, 12.22], [-7.15, -1.38, 14.17], [0.0, 0.0, 15.14], [-4.76, -2.75, 16.11], [0.0, 0.0, 18.06], [-4.76, -2.75, 19.03], [-7.15, -1.38, 20.0], [-4.76, -2.75, 21.95], [-0.0, 2.75, 22.92], [-0.0, 0.0, 24.01], [-7.14, -1.42, 25.98], [-0.03, 0.0, 27.07], [-4.6, 5.53, 27.95], [-2.38, 4.13, 6.62], [-0.0, 5.5, 7.27], [-2.38, 6.87, 8.36], [-7.14, 1.37, 10.24], [-2.38, 6.88, 11.25], [-2.38, 4.13, 12.22], [-2.38, 6.88, 14.17], [-2.38, 4.13, 15.14], [-0.0, 5.5, 16.11], [-2.38, 4.13, 18.06], [0.0, 5.5, 19.03], [-2.38, 6.88, 20.0], [0.0, 5.5, 21.95], [-2.38, 6.88, 22.92], [-2.38, 4.13, 23.88], [-2.35, -1.31, 25.93], [-2.38, 4.16, 26.7], [-0.0, 5.37, 27.88], [-1.81, 7.18, 41.38], [-0.45, 5.99, 39.7], [-2.15, 5.4, 39.7], [-1.82, 7.17, 38.09], [-0.45, 5.99, 36.47], [-2.16, 5.4, 36.47], [-1.82, 7.17, 34.84], [-0.44, 5.98, 33.24], [-2.14, 5.39, 33.22], [-1.82, 7.17, 31.52], [-0.46, 5.98, 30.08], [-2.16, 5.41, 30.01], [-3.85, 4.82, 41.38], [-2.49, 3.63, 39.7], [-4.19, 3.04, 39.7], [-3.86, 4.81, 38.09], [-2.5, 3.63, 36.47], [-4.2, 3.04, 36.47], [-3.86, 4.81, 34.84], [-2.48, 3.62, 33.23], [-4.18, 3.04, 33.24], [-3.86, 4.81, 31.53], [-2.49, 3.62, 30.01], [-4.19, 3.04, 30.02], [-0.79, 4.23, 41.38], [-6.57, -1.08, 39.7], [-1.13, 2.45, 39.7], [-0.8, 4.23, 38.09], [-6.58, -1.08, 36.47], [-1.13, 2.45, 36.47], [-0.79, 4.22, 34.84], [-6.57, -1.09, 33.22], [-1.12, 2.44, 33.24], [-0.79, 4.23, 31.54], [-6.59, -1.08, 30.04], [-1.13, 2.46, 30.05], [-5.9, 2.46, 41.38], [-4.53, 1.28, 39.7], [-6.23, 0.69, 39.7], [-5.9, 2.46, 38.09], [-4.54, 1.27, 36.47], [-6.24, 0.68, 36.47], [-5.9, 2.45, 34.84], [-4.53, 1.27, 33.23], [-6.23, 0.68, 33.23], [-5.9, 2.45, 31.51], [-4.53, 1.28, 30.02], [-6.25, 0.68, 30.06], [-2.83, 1.87, 41.38], [-1.47, 0.69, 39.7], [-3.17, 0.1, 39.7], [-2.84, 1.87, 38.09], [-1.48, 0.68, 36.47], [-3.18, 0.1, 36.47], [-2.84, 1.86, 34.84], [-1.47, 0.68, 33.23], [-3.17, 0.09, 33.24], [-2.83, 1.86, 31.57], [-1.47, 0.69, 30.03], [-3.17, 0.1, 30.05], [-6.92, -2.84, 41.38], [-5.55, 4.22, 39.7], [-0.11, 7.76, 39.7], [-6.92, -2.85, 38.09], [-5.56, 4.22, 36.47], [-0.11, 7.76, 36.47], [-6.92, -2.85, 34.84], [-5.54, 4.22, 33.22], [-0.1, 7.75, 33.2], [-6.92, -2.85, 31.51], [-5.55, 4.23, 30.01], [-0.11, 7.75, 29.96], [-4.87, -0.49, 41.38], [-3.51, -1.67, 39.7], [-5.21, -2.26, 39.7], [-4.88, -0.49, 38.09], [-3.52, -1.67, 36.47], [-5.22, -2.26, 36.47], [-4.88, -0.49, 34.84], [-3.51, -1.68, 33.23], [-5.2, -2.27, 33.24], [-4.87, -0.49, 31.53], [-3.51, -1.68, 30.04], [-5.22, -2.25, 30.1]], "relaxed_positions_A": [[-4.76, -0.0, 6.62], [-2.38, 1.37, 7.27], [-4.76, 2.75, 8.36], [-2.38, 1.37, 10.24], [-4.76, 2.75, 11.25], [-4.76, 0.0, 12.22], [-4.76, 2.75, 14.17], [-4.76, 0.0, 15.14], [-2.38, 1.38, 16.11], [-4.76, 0.0, 18.06], [-2.38, 1.38, 19.03], [-4.76, 2.75, 20.0], [-2.38, 1.38, 21.95], [-4.76, 2.75, 22.92], [-4.75, -0.0, 23.89], [-4.79, 2.74, 25.93], [-4.7, -0.04, 26.7], [-2.56, 1.56, 27.91], [-7.14, 4.13, 6.62], [-4.76, 5.5, 7.27], [-7.14, -1.38, 8.36], [-4.76, 5.5, 10.24], [-7.15, -1.38, 11.25], [0.0, 0.0, 12.22], [-7.15, -1.38, 14.17], [0.0, 0.0, 15.14], [-4.76, -2.75, 16.11], [0.0, 0.0, 18.06], [-4.76, -2.75, 19.03], [-7.15, -1.38, 20.0], [-4.76, -2.75, 21.95], [0.0, 2.75, 22.92], [0.02, -0.0, 23.83], [-7.04, -1.5, 25.96], [0.09, -0.01, 27.4], [-4.22, 5.59, 28.09], [-2.38, 4.13, 6.62], [-0.0, 5.5, 7.27], [-2.38, 6.87, 8.36], [-7.14, 1.37, 10.24], [-2.38, 6.88, 11.25], [-2.38, 4.13, 12.22], [-2.38, 6.88, 14.17], [-2.38, 4.13, 15.14], [0.0, 5.5, 16.11], [-2.38, 4.13, 18.06], [0.0, 5.5, 19.03], [-2.38, 6.88, 20.0], [0.0, 5.5, 21.95], [-2.38, 6.88, 22.92], [-2.38, 4.12, 23.83], [-2.27, -1.35, 25.92], [-2.31, 4.1, 26.61], [0.0, 5.17, 27.93], [-2.1, 6.52, 41.47], [-0.73, 5.34, 39.79], [-2.43, 4.75, 39.78], [-2.1, 6.52, 38.17], [-0.74, 5.33, 36.56], [-2.44, 4.74, 36.56], [-2.1, 6.51, 34.93], [-0.73, 5.34, 33.45], [-2.44, 4.75, 33.39], [-1.79, 7.75, 31.36], [-0.43, 6.58, 29.97], [-2.14, 6.01, 30.02], [-4.14, 4.16, 41.47], [-2.77, 2.98, 39.79], [-4.47, 2.39, 39.78], [-4.15, 4.16, 38.17], [-2.78, 2.98, 36.56], [-4.48, 2.39, 36.56], [-4.14, 4.16, 34.93], [-2.77, 2.99, 33.46], [-4.48, 2.4, 33.39], [-3.83, 5.4, 31.43], [-2.48, 4.23, 29.96], [-4.16, 3.65, 30.03], [-1.07, 3.57, 41.47], [-6.86, -1.74, 39.79], [-1.41, 1.8, 39.78], [-1.08, 3.57, 38.17], [-6.86, -1.74, 36.56], [-1.42, 1.8, 36.56], [-1.08, 3.57, 34.93], [-6.86, -1.73, 33.44], [-1.41, 1.82, 33.4], [-0.79, 4.82, 31.4], [-6.57, -0.48, 30.03], [-1.11, 3.06, 30.03], [-6.18, 1.8, 41.47], [-4.81, 0.62, 39.79], [-6.52, 0.03, 39.78], [-6.19, 1.8, 38.17], [-4.82, 0.62, 36.56], [-6.52, 0.03, 36.56], [-6.18, 1.8, 34.93], [-4.82, 0.63, 33.45], [-6.52, 0.04, 33.4], [-5.87, 3.06, 31.36], [-4.51, 1.88, 30.0], [-6.21, 1.29, 30.08], [-3.12, 1.22, 41.47], [-1.75, 0.03, 39.79], [-3.45, -0.56, 39.78], [-3.12, 1.21, 38.17], [-1.76, 0.03, 36.56], [-3.46, -0.56, 36.56], [-3.12, 1.21, 34.93], [-1.75, 0.05, 33.43], [-3.45, -0.54, 33.38], [-2.81, 2.48, 31.41], [-1.46, 1.3, 30.05], [-3.16, 0.71, 30.08], [-7.2, -3.5, 41.47], [-5.84, 3.57, 39.79], [-0.39, 7.1, 39.78], [-7.21, -3.5, 38.17], [-5.84, 3.57, 36.56], [-0.4, 7.1, 36.56], [-7.2, -3.51, 34.93], [-5.83, 3.58, 33.43], [-0.39, 7.12, 33.36], [-6.91, -2.24, 31.38], [-5.53, 4.84, 30.0], [-0.1, 8.37, 29.93], [-5.16, -1.14, 41.47], [-3.79, -2.33, 39.79], [-5.49, -2.92, 39.78], [-5.17, -1.14, 38.17], [-3.8, -2.33, 36.56], [-5.5, -2.92, 36.56], [-5.16, -1.15, 34.93], [-3.79, -2.31, 33.47], [-5.5, -2.9, 33.38], [-4.86, 0.12, 31.39], [-3.5, -1.08, 30.02], [-5.19, -1.66, 30.08]], "largest_force_eV_per_A": 0.048}, "notes_on_the_results": {"warnings": ["r²SCAN all but closes Mg₂Sn's gap, so its edges are less sure.", "The Fermi level has reached r²SCAN's own valence band, whose carriers hold it back, so the barriers are less sure. The edges are read just behind the relaxed atoms.", "A negative barrier's size isn't reliable, since the edges were corrected after the charge had settled, and the k-mesh misses the band's extremum. It means that there is little or no barrier, and that the other is about the gap.", "The joined cell has rearranged, moving an atom of Al in AlB₂ by 1.3 Å, and another search could end elsewhere.", "Alone, the slab of AlB₂ has rearranged, moving an atom of Al by 1.5 Å. Its bare levels are that slab's, and the work is measured against it."]}, "run_times": ["structure search with the learned potential PET-MAD and D3 (138 atoms): 307 s on 16 vCPUs (AMD EPYC).", "r²SCAN+rVV10 potentials and edges of a bulk crystal in our DFT code (3 atoms): 4 s on 16 vCPUs (AMD EPYC).", "HSE06 band edges of a bulk crystal in our DFT code (3 atoms): 6 s on 16 vCPUs (AMD EPYC).", "r²SCAN+rVV10 relaxation of a slab in our DFT code, 5 runs (54 to 138 atoms): 30 to 946 s each on 16 vCPUs (Intel Xeon).", "r²SCAN+rVV10 single point of a slab in our DFT code, 5 runs (54 to 138 atoms): 98 to 805 s each on 16 vCPUs (Intel Xeon)."]}